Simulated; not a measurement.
{"property": "cleavage with guests", "host": "Al2O3", "host_structure": "corundum-type", "plane": "(0 1 -1 2)", "guest": "H between sites", "coverage": "8.2 per nm², which is 2 in 1 of the plane's own cells", "series": ["The cleavage of corundum-type Al2O3 on (0 1 -1 2), with guests between sites, 2 in 1 cell", "The cleavage of corundum-type Al2O3 on (0 1 -1 2), with H between sites"], "definition": "The guests lie in an ordered sheet at the cut. The work of separation is the energy to part the crystal at a cut, per unit area, and so is the sum of the two new faces' energies. The rigid one moves the two sides apart with no atom relaxed, and the traction is its slope with the opening. The relaxed work's change for each guest is the guest's energy on the new face less that in the crystal, which is the segregation energy in Rice and Wang's theory of embrittlement. A negative one weakens the crystal. The number of guests is fixed, as in a fast fracture, and every cell is neutral. The relaxed work takes them from their lowest form in the crystal to their lowest on a face, and the rigid one parts the crystal as it has relaxed around them. The rigid values are those of one cut. The cut one layer further along, or one that leaves the guests on the other half, can be weaker. Other defects of the same atoms in the crystal, such as a guest on a host atom's site, with that atom pushed out, weren't searched, and may be lower. The z axis is the plane's normal, so a slab's upper face is (0 1 -1 2).", "method": "r²SCAN in VASP 6.6.1 (a patched build), on 30 sites that are 10.4 Å thick, in a cell of 4.76 × 5.13 Å, with about 12.5 Å of vacuum once they're apart. The learned potential PET-MAD ranked the plane's cuts, of which r²SCAN's lowest was taken, and searched the clean faces for a reconstruction in this cell. It then relaxed the guest from a grid over the faces and from just under them, with the second on either face or in a molecule, and from the crystal's empty spheres and bonds near the cut, in 584 relaxations. r²SCAN relaxed the lowest forms, and every value and structure here is DFT's. In the crystal the plane's lattice and the cell's lean were held, and its height relaxed on the coarser mesh, so the traction at no opening isn't quite zero. The guest was given no moment of its own in its relaxations. Proposed forms in which a layer peels off were left out, since in a metastable crystal they begin another phase. So were clean faces on which the search's heat or hard shakes had put an atom on another element's site, or sunk one metal below another, which takes diffusion. The slab's middle, with 10 of its atoms, was held as in the crystal. The rest was relaxed on 8 k-points, and the energy is on 32 k-points, with Gaussian smearing of 0.07 eV and, where its faces differ, a dipole correction. A relaxation had that only if the slab has a gap and its two vacuum levels differ by over 1 eV. The closed cell has the same points in the plane, and its cut was opened by lengthening its third vector, with fewer points along that as it opens. All values are from plane waves to 600 eV and the PAW datasets Al, O_GW_new and H_GW. Stresses were corrected for the basis's Pulay stress. Moments, parallel on each face, were tried on the atoms that lose bonds, in the rigid cut and in any low slab with a gap under 0.6 eV. A magnetic state is given if it's over 4 meV lower, so where moments are just setting in, a traction can be too high by a few per cent of the peak. PBEsol and r²SCAN+rVV10 repeated the key energies, and the traction at r²SCAN's peak, as single points on its structures, strained to their own lattices, but for r²SCAN+rVV10, which is on r²SCAN's. HSE06 repeated the relaxed work on the unstrained structures and 12 k-points, with r²SCAN's change to the finer mesh added. The other functionals had the starting moments of r²SCAN's magnetic states, and tried no others. Bader's charges are from critic2. Neighbours are listed out to 2.26 Å, or to 1.22 times the nearest one's distance if that is more, and gaps are those on the k-mesh. There is no spin–orbit coupling, zero-point motion or temperature.", "known_errors": "Values of this sort haven't been checked against measurements. In a few tests, a finer k-mesh, a thicker slab or single points in a second code, our DFT code, moved a guest's change in the relaxed work by about 0.01 eV, or under 1% of its cell's work. A harder search of 9 random cases moved none by over 0.01 eV. Those forms are included, but a face, or a guest on a site, may have a lower one too. The changes in the rigid work and the traction depend far more on the guest's form, and on how it lies to the cut: with N in AlN, two equally low forms give the first as 0.0 and −1.0 eV. ", "doubts": ["Some of these results are doubtful; see the notes after them."], "change_in_the_relaxed_work_eV_per_guest": {"r2SCAN": -1.72, "PBEsol": -1.51, "r2SCAN+rVV10": -1.71, "HSE06": -1.7}, "agreement_on_that_change": "The methods agree on the sign. They span 0.21 eV, or 13% of their mean size.", "change_in_the_relaxed_work_percent": {"r2SCAN": -57.5, "PBEsol": -53.5, "r2SCAN+rVV10": -51.0, "HSE06": -61.3}, "change_in_the_rigid_work_eV_per_guest": {"r2SCAN": -0.89, "PBEsol": -0.78, "r2SCAN+rVV10": -0.88}, "change_in_the_peak_traction_percent": {"r2SCAN": -22.0, "PBEsol": -20.7, "r2SCAN+rVV10": -21.4}, "agreement_on_the_traction's_change": "The methods agree on the sign. They span 1.3 percentage points, or 6% of their mean size.", "relaxed_work_of_separation_J_per_m2": {"with_guests": {"r2SCAN": 1.673, "PBEsol": 1.71, "r2SCAN+rVV10": 2.15, "HSE06": 1.407}, "clean": {"r2SCAN": 3.94, "PBEsol": 3.68, "r2SCAN+rVV10": 4.4, "HSE06": 3.63}}, "peak_traction_GPa": {"with_guests": {"r2SCAN": 33.6, "PBEsol": 31.8, "r2SCAN+rVV10": 34.9}, "clean": {"r2SCAN": 43.1, "PBEsol": 40.2, "r2SCAN+rVV10": 44.4}}, "cut": {"bonds_broken_in_the_cell": "4 Al–O of 1.86 Å", "outermost_atoms": "2 O on both faces", "gap_between_its_atomic_planes_ang": 1.35}, "perfect_crystal_r2SCAN": {"space_group": "R-3c (167)", "conventional_cell_to_which_the_indices_refer": {"a_ang": 4.755, "c_ang": 12.986, "gamma": 120.0}, "gap_eV": 7.19, "atoms": [{"element": "O", "neighbours_ang": "2 Al at 1.855, 2 Al at 1.967", "bader_charge_e": -1.68}, {"element": "Al", "neighbours_ang": "3 O at 1.855, 3 O at 1.967", "bader_charge_e": 2.52}]}, "guest_in_the_crystal_r2SCAN": {"guests": [{"distance_from_the_cut's_middle_ang": 0.27, "neighbours_ang": "1 H at 0.714, 1 O at 1.769, 1 O at 1.932, 1 Al at 1.961, 1 O at 1.990, 1 Al at 1.991, 1 O at 2.205", "bader_charge_e": -0.04}, {"distance_from_the_cut's_middle_ang": 0.27, "neighbours_ang": "1 H at 0.714, 1 O at 1.769, 1 O at 1.932, 1 Al at 1.961, 1 O at 1.990, 1 Al at 1.991, 1 O at 2.205", "bader_charge_e": -0.05}], "expansion_along_the_normal_ang": 0.13, "gap_eV": 6.5, "starts_on_the_coarser_mesh": [{"start": "one of the search's", "energy_eV": 0.02, "guests": [{"distance_from_the_cut's_middle_ang": 0.02, "neighbours_ang": "1 H at 0.712, 1 O at 1.770, 2 O at 1.961, 1 Al at 1.960, 1 Al at 1.985, 1 O at 2.232, 1 O at 2.242"}, {"distance_from_the_cut's_middle_ang": 0.02, "neighbours_ang": "1 H at 0.712, 1 O at 1.770, 2 O at 1.961, 1 Al at 1.960, 1 Al at 1.985, 1 O at 2.232, 1 O at 2.242"}]}, {"start": "one of the search's", "ended": "as the one given"}, {"start": "a shake of the best", "energy_eV": 0.0}], "structure": {"cell_ang": [[4.755, 0.0, 0.0], [0.0, 5.126, 0.0], [-2.378, -1.492, 10.561]], "atoms_ang": ["O -1.555 6.224 0.732", "O -0.596 3.762 0.744", "Al 2.442 -0.617 1.092", "Al 0.066 7.063 1.090", "O 1.000 5.630 1.813", "O 1.510 3.061 1.889", "Al 2.435 1.594 2.562", "Al 0.067 9.305 2.530", "O 3.168 4.943 2.895", "O 4.077 2.378 2.878", "O 0.774 4.098 4.245", "O 1.698 1.521 4.252", "Al 4.805 -2.821 4.593", "Al 2.429 4.856 4.603", "O 3.349 3.413 5.308", "O 3.884 0.859 5.311", "Al 4.804 -0.583 6.016", "Al 2.428 7.093 6.027", "O 5.535 2.751 6.368", "O 6.460 0.174 6.375", "O 3.157 1.895 7.741", "O 4.066 -0.670 7.724", "Al 7.167 -5.032 8.089", "Al 4.799 2.678 8.058", "O 5.723 1.212 8.731", "O 6.233 -1.358 8.806", "Al 7.168 -2.790 9.529", "Al 4.792 4.889 9.528", "O 7.830 0.510 9.875", "O 8.788 -1.951 9.887", "H -4.587 6.319 10.863", "H -0.068 6.714 10.317"]}}, "guest_on_a_face_r2SCAN": {"guests": [{"face": "upper", "height_over_the_host's_outermost_atom_ang": 1.38, "neighbours_ang": "1 H at 0.756, 1 Al at 2.193", "bader_charge_e": 0.03}, {"face": "upper", "height_over_the_host's_outermost_atom_ang": 1.69, "neighbours_ang": "1 H at 0.756, 1 Al at 2.162", "bader_charge_e": -0.03}], "slab_gap_eV": 4.9, "ionisation_energy_of_the_highest_filled_level_which_may_be_a_surface_state_eV": {"upper_face": 5.84, "lower_face": 6.56}, "starts_on_the_coarser_mesh": [{"start": "one of the search's", "ended": "as the one given"}, {"start": "one of the search's", "energy_eV": 0.08, "guests": [{"face": "upper", "height_over_the_host's_outermost_atom_ang": 1.22, "neighbours_ang": "1 Al at 1.629, 1 H at 1.802"}, {"face": "upper", "height_over_the_host's_outermost_atom_ang": 0.65, "neighbours_ang": "1 O at 0.984, 1 H at 1.802"}]}, {"start": "one of the search's", "energy_eV": 0.18, "guests": [{"face": "upper", "height_over_the_host's_outermost_atom_ang": 5.64, "neighbours_ang": "1 H at 0.741"}, {"face": "upper", "height_over_the_host's_outermost_atom_ang": 6.38, "neighbours_ang": "1 H at 0.741"}]}, {"start": "one of the search's", "energy_eV": 0.26, "guests": [{"face": "upper", "height_over_the_host's_outermost_atom_ang": 1.27, "neighbours_ang": "1 Al at 1.599"}, {"face": "upper", "height_over_the_host's_outermost_atom_ang": 0.75, "neighbours_ang": "1 O at 0.965"}]}, {"start": "a shake of the best", "energy_eV": 0.0}], "structure": {"cell_ang": [[4.755, 0.0, 0.0], [0.0, 5.126, 0.0], [0.0, 0.0, 21.6]], "atoms_ang": ["O -1.614 6.248 6.293", "O -0.764 3.685 6.293", "Al 2.515 -0.547 6.702", "Al -0.138 7.142 6.702", "O 0.930 5.665 7.220", "O 1.448 3.102 7.220", "Al 2.359 1.656 7.987", "Al 0.019 9.344 7.987", "O 3.112 4.960 8.423", "O 4.021 2.397 8.423", "O 0.728 4.131 9.728", "O 1.649 1.568 9.728", "Al 4.755 -2.787 10.085", "Al 2.378 4.902 10.085", "O 3.299 3.456 10.793", "O 3.834 0.893 10.793", "Al 4.755 -0.554 11.501", "Al 2.378 7.135 11.501", "O 5.484 2.780 11.858", "O 6.405 0.217 11.858", "O 3.108 1.951 13.170", "O 4.018 -0.616 13.159", "Al 7.117 -4.989 13.599", "Al 4.771 2.689 13.597", "O 5.687 1.245 14.359", "O 6.204 -1.311 14.353", "Al 7.261 -2.791 14.917", "Al 4.624 4.895 14.868", "O 7.907 0.659 15.295", "O 8.761 -1.903 15.299", "H 1.214 2.563 16.675", "H 1.895 2.457 16.987"]}}, "clean_slab_r2SCAN": {"slab_gap_eV": 4.81, "ionisation_energy_of_the_highest_filled_level_which_may_be_a_surface_state_eV": 6.53, "largest_move_from_the_crystal's_sites_ang": 0.17}, "rigid_opening_with_guests_r2SCAN": {"columns": ["opening_ang", "energy_J_per_m2", "traction_GPa", "gap_eV"], "rows": ["0 | 0.0 | 0.01 | 6.5", "0.25 | 0.478 | 30.7 | 6.16", "0.39 | 0.934 | 33.6 | 5.89", "0.45 | 1.135 | 33.3 | 5.77", "0.65 | 1.764 | 29.1 | 5.32", "0.9 | 2.398 | 21.7 | 4.77", "1.4 | 3.169 | 10.5 | 3.98", "2.2 | 3.653 | 3.21 | 3.43", "apart | 3.854 | – | 3.4"]}, "rigid_opening_clean_r2SCAN": {"columns": ["opening_ang", "energy_J_per_m2", "traction_GPa", "gap_eV"], "rows": ["0 | 0.0 | -0.04 | 7.19", "0.25 | 0.601 | 38.8 | 6.72", "0.4 | 1.225 | 43.1 | 6.26", "0.45 | 1.44 | 42.9 | 6.1", "0.65 | 2.259 | 38.2 | 5.47", "0.9 | 3.101 | 29.1 | 4.78", "1.4 | 4.142 | 14.0 | 3.81", "2.2 | 4.78 | 4.0 | 3.18", "apart | 5.023 | – | 3.42"]}, "notes_on_the_results": {"doubts": ["The clean slab's relaxation reaches its held middle, whose bonds changed by up to 2.1% and whose forces reach 0.5 eV/Å. So a thicker slab may give a lower work."]}, "run_times": ["r²SCAN relaxation of the crystal, in VASP (10 atoms): 215 s on 32 vCPUs (Intel Xeon).", "a search of cuts and their faces on the learned potential PET-MAD (30 atoms): 221 s on 16 vCPUs (AMD EPYC).", "r²SCAN relaxation of a slab, in VASP, 6 runs (30 to 32 atoms): 140 to 1,059 s each on 16 vCPUs (AMD EPYC, Intel Xeon).", "r²SCAN relaxation of a slab, from a shake, in VASP, 2 runs (30 to 32 atoms): 565 to 1,077 s each on 16 vCPUs (AMD EPYC).", "a search of faces in a wider cell on the learned potential PET-MAD (30 atoms): 198 s on 16 vCPUs (Intel Xeon).", "a search of a guest's sites on the learned potential PET-MAD (30 atoms): 608 s on 16 vCPUs (AMD EPYC).", "r²SCAN single point of the closed cell, in VASP, 5 runs (30 to 32 atoms): 55 to 457 s each on 16 vCPUs (AMD EPYC, Intel Xeon).", "r²SCAN single point of a slab, in VASP, 6 runs (30 to 32 atoms): 176 to 830 s each on 16 vCPUs (AMD EPYC).", "r²SCAN single point of a partly opened cut, in VASP, 14 runs (30 to 32 atoms): 177 to 577 s each on 16 vCPUs (AMD EPYC, Intel Xeon).", "PBEsol relaxation of the crystal, in VASP (10 atoms): 32 s on 32 vCPUs (AMD EPYC).", "PBEsol single point of the closed cell, in VASP, 2 runs (30 to 32 atoms): 121 to 173 s each on 16 vCPUs (AMD EPYC).", "PBEsol single point of a slab, in VASP, 4 runs (30 to 32 atoms): 160 to 238 s each on 16 vCPUs (AMD EPYC, Intel Xeon).", "PBEsol single point of a partly opened cut, in VASP, 2 runs (30 to 32 atoms): 182 to 208 s each on 16 vCPUs (AMD EPYC, Intel Xeon).", "r²SCAN+rVV10 single point of the closed cell, in VASP, 2 runs (30 to 32 atoms): 155 to 247 s each on 16 vCPUs (Intel Xeon).", "r²SCAN+rVV10 single point of a slab, in VASP, 4 runs (30 to 32 atoms): 235 to 634 s each on 16 vCPUs (AMD EPYC, Intel Xeon).", "r²SCAN+rVV10 single point of a partly opened cut, in VASP, 2 runs (30 to 32 atoms): 359 to 405 s each on 16 vCPUs (AMD EPYC).", "HSE06 single point of the closed cell, in VASP, 2 runs (30 to 32 atoms): 521 to 726 s each on 32 vCPUs (AMD EPYC).", "HSE06 single point of a slab, in VASP, 2 runs (30 to 32 atoms): 736 to 768 s each on 32 vCPUs (AMD EPYC, Intel Xeon).", "a search of a guest's sites in the crystal on the learned potential PET-MAD (30 atoms): 283 s on 16 vCPUs (AMD EPYC).", "r²SCAN relaxation of the crystal with its guest, in VASP, 2 runs (32 atoms): 213 to 303 s each on 16 vCPUs (AMD EPYC, Intel Xeon).", "r²SCAN relaxation of the crystal with its guest, from a shake, in VASP (32 atoms): 472 s on 16 vCPUs (Intel Xeon)."]}